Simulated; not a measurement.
{"property": "nucleation of a metal on a surface: a small cluster", "metal": "Ru", "atoms": 2, "substrate": "W(110), with half a layer of O in threefold hollows (2×1)", "series": ["Ru clusters on W(110), with half a layer of O in threefold hollows (2×1), by the number of atoms", "Clusters of 2 atoms on W(110), with half a layer of O in threefold hollows (2×1), by the metal", "Clusters of 2 Ru atoms, by the substrate"], "slab": "The slab was cut from the bulk crystal, with 4 atomic layers. The lowest 2 are held at the bulk's places. Its cell has 72 atoms.", "method": "Plane-wave PAW DFT in our DFT code, with a dipole correction, a 3×3 k-mesh and 0.15 eV of Gaussian smearing, from which the energies are extrapolated to none. r²SCAN+rVV10 (cutoff 570 eV) chose the structures. RPBE (510 eV) and PBEsol (510 eV) relaxed those again wherever they give a value, with no wider search. All are on r²SCAN+rVV10's lattice. In our DFT code each final energy had a search for lower electronic states with collinear spins, which doesn't try every magnetic order. There is no spin–orbit, zero-point or thermal term, and no vibrations were calculated. The free atom is in each method's lowest state, which needn't be the real atom's.", "search": "The learned potentials PET-MAD-S v1.6.0 and PET-OMat-S v1.0.0 (with D3) and a third one relaxed 486 random, grown and altered starts, some of them as deep as the lone adatom, and any that split or came within 4.3 Å of its periodic image was dropped. r²SCAN+rVV10 at 450 eV on a 2×2 k-mesh shifted off Γ began to relax 14 of their low structures, and went on with 5, of which 3 had the full settings. A potential also chose some of the relaxations' steps, but every structure here ends on DFT's own forces (at most 0.06 eV/Å, or 0.08 in the other relaxed methods). The lone adatom was relaxed from a structure that another search had found.", "definitions": "On the learned potentials most of this metal's clusters break bonds of this surface, so flat and heaped ones aren't compared. The energies are of the lowest structure that was met by relaxing clusters onto the surface, and include any reaction, so the binding against free atoms is only a lower bound. A positive binding is a gain.", "known_errors": "This method missed our own marks against measurements. In r²SCAN+rVV10, dimers' binding on metals had a median error of 47% (0.09 eV; always guessing the measured median gives 34%), too strong in 6 of 14, with the right sign in 10 of 11 changes over 0.1 eV. Lone atoms' binding, nearly all on metals, had a median error of 26% (0.53 eV; always guessing the measured median gives 15%), too strong in 21 of 26, with the right sign in 48 of 62 changes over 0.1 eV. Whether the flat cluster of six is the lower gave the observed wetting in 50 of 59 pairs, and wrongly said 'wets' in 9 and 'does not wet' in 0, while guessing that metals alone are wetted gets 50. No nitride, silica or passivated face was among these. A search of twice the effort from another seed, on 5 random pairs of this sort, ended over 0.1 eV lower for 3 of 10 structures and as much higher for 1 (by at most 0.6 eV, or 4% of that one's binding against free atoms).", "doubts": ["Some of these results are doubtful; see the notes after them."], "energies_eV": {"binding per atom, against lone adatoms": {"r²SCAN+rVV10": 0.06, "RPBE": 0.0, "PBEsol": 0.08}, "energy per atom over the bulk metal": {"r²SCAN+rVV10": 1.17, "RPBE": 1.01, "PBEsol": 1.21}, "binding per atom, against free atoms": {"r²SCAN+rVV10": 5.5, "RPBE": 4.97, "PBEsol": 6.56}}, "agreement_on_the_sign": {"binding per atom, against lone adatoms": "too close to tell, as a value is within 0.04 eV of zero"}, "structures_in_r²SCAN+rVV10": {"surface_cell_ang": [[10.95, 0.0], [-3.65, 10.32]], "lowest": {"shape": "a line", "distances_between_neighbours_ang": [2.82], "each_atom's_nearest_in_the_slab_ang": ["W 2.40, W 2.45", "W 2.36, W 2.45"], "heights_over_the_clean_slab's_highest_atom_but_H_ang": [0.66, 0.64], "slab_bonds_parted": {"O–W": 3}, "largest_move_of_a_slab_atom_but_H_ang": 2.59, "bader_charge_e": -0.92, "atoms'_Hirshfeld_moments_muB": [0.6, 0.4], "moment_of_the_cell_muB": 0.9, "work_function_eV": 4.51, "binding_within_the_cluster_lifted_off_and_frozen_eV": 1.61, "binding_of_that_frozen_cluster_to_the_slab_eV": 9.4, "distance_to_its_periodic_image_ang": 8.1, "atoms_from_its_middle_ang": ["Ru -0.44 1.34 0.01", "Ru 0.44 -1.34 -0.01"], "nearest_slab_atoms_ang": ["W -0.41 -2.74 -1.72", "W 0.46 2.64 -1.79", "W -1.37 -0.10 -1.74", "W 1.38 0.09 -1.76", "W 2.22 -2.50 -1.76", "W -2.21 2.45 -1.83", "O 1.92 3.51 -0.63", "O -2.83 -1.09 -0.64", "O 3.73 -1.75 -0.61", "O 2.87 0.95 -0.62"]}}, "lone_adatom": {"binding_against_the_free_atom_eV": {"r²SCAN+rVV10": 5.44, "RPBE": 4.97, "PBEsol": 6.48}, "in_r²SCAN+rVV10": {"each_atom's_nearest_in_the_slab_ang": ["W 2.37, W 2.40"], "heights_over_the_clean_slab's_highest_atom_but_H_ang": [0.64], "slab_bonds_parted": {"O–W": 2}, "largest_move_of_a_slab_atom_but_H_ang": 2.6, "bader_charge_e": -0.48, "atoms'_Hirshfeld_moments_muB": [0.0], "moment_of_the_cell_muB": 0.0, "work_function_eV": 4.74}}, "free_atom's_unpaired_electrons": {"r²SCAN+rVV10": 4.0, "RPBE": 4.0, "PBEsol": 4.0, "r²SCAN+rVV10 in VASP": 4.0}, "bulk_metal_cohesive_energy_eV": {"r²SCAN+rVV10": 6.67, "RPBE": 5.98, "PBEsol": 7.77}, "clean_slab_in_r²SCAN+rVV10": {"work_function_eV": 5.13}, "notes_on_the_results": {"doubts": ["Under the lone adatom, a slab atom over 4.5 Å away moved by 2.6 Å, so its energy may include a change of the surface itself.", "Under the lowest cluster, a slab atom over 4.5 Å away moved by 2.6 Å, so its energy may include a change of the surface itself.", "On the learned potentials, bonds of the slab parted under 97% of the clusters of four that were let down on it. Such structures are many, so a lower one may well have been missed, for the lone adatom too."]}, "run_times": ["relaxations with a learned potential, and not DFT, 3 runs (73 to 74 atoms): 5 to 15 s each on one shared H100.", "search for a cluster's structures on the learned potential PET-MAD-S v1.6.0, 2 runs (73 to 74 atoms): 287 to 703 s each on 8 vCPUs (AMD EPYC).", "search for a cluster's structures on the learned potential PET-OMat-S v1.0.0, 2 runs (73 to 74 atoms): 166 to 392 s each on 8 vCPUs (AMD EPYC).", "r²SCAN+rVV10 points of a first look at a cluster, in our DFT code, 8 runs (73 to 74 atoms): 226 to 902 s each on 8 vCPUs (AMD EPYC, Intel Xeon).", "r²SCAN+rVV10 points of a first look at a cluster (first steps chosen on PET-MAD-S v1.6.0, corrected to them), in our DFT code, 3 runs (73 to 74 atoms): 302 to 453 s each on 8 vCPUs (AMD EPYC, Intel Xeon).", "r²SCAN+rVV10 points of a first look at a cluster (first steps chosen on PET-OMat-S v1.0.0, corrected to them), in our DFT code, 2 runs (73 to 74 atoms): 246 to 528 s each on 8 vCPUs (AMD EPYC, Intel Xeon).", "r²SCAN+rVV10 points that relax a cluster (first steps chosen on PET-OMat-S v1.0.0, corrected to them), in our DFT code (74 atoms): 712 s on 8 vCPUs (Intel Xeon).", "r²SCAN+rVV10 points that relax a cluster, with the search for lower states (first steps chosen on PET-OMat-S v1.0.0, corrected to them), in our DFT code (74 atoms): 1,512 s on 16 vCPUs (AMD EPYC).", "r²SCAN+rVV10 points that relax a cluster, with the search for lower states (first steps chosen on PET-MAD-S v1.6.0, corrected to them), in our DFT code, 2 runs (73 to 74 atoms): 756 to 1,000 s each on 16 vCPUs (AMD EPYC, Intel Xeon).", "search for a cluster's structures at the lone adatom's depth, on the learned potential PET-MAD-S v1.6.0, 2 runs (74 atoms): 54 to 85 s each on 16 vCPUs (AMD EPYC).", "search for a cluster's structures at the lone adatom's depth, on the learned potential PET-OMat-S v1.0.0, 2 runs (74 atoms): 52 to 55 s each on 16 vCPUs (AMD EPYC).", "r²SCAN+rVV10 points of a first look at a cluster (first steps chosen on PET-MAD-S v1.6.0, corrected to them), in our DFT code, 4 runs (74 atoms): 22 to 32 s each on one H100.", "r²SCAN+rVV10 points of a first look at a cluster (first steps chosen on PET-OMat-S v1.0.0, corrected to them), in our DFT code, 2 runs (74 atoms): 23 to 31 s each on one H100.", "r²SCAN+rVV10 points that relax a cluster (first steps chosen on PET-OMat-S v1.0.0, corrected to them), in our DFT code, 2 runs (74 atoms): 20 to 32 s each on one H100.", "r²SCAN+rVV10 points that relax a cluster (first steps chosen on PET-MAD-S v1.6.0, corrected to them), in our DFT code (74 atoms): 15 s on one H100.", "r²SCAN+rVV10 points that relax a cluster, with the search for lower states (first steps chosen on PET-OMat-S v1.0.0, corrected to them), in our DFT code (74 atoms): 69 s on one H100.", "RPBE points that relax a cluster, with the search for lower states (first steps chosen on PET-OMat-S v1.0.0, corrected to them), in our DFT code (74 atoms): 51 s on one H100.", "PBEsol points that relax a cluster, with the search for lower states (first steps chosen on PET-OMat-S v1.0.0, corrected to them), in our DFT code (74 atoms): 56 s on one H100.", "r²SCAN+rVV10 single points of a cluster lifted off its slab, with the search for lower states, in our DFT code (2 atoms): 23 s on one H100.", "r²SCAN+rVV10 relaxation of a clean slab in our DFT code (72 atoms): 1,632 s on 16 vCPUs (Intel Xeon).", "test of whether clusters break a slab's bonds, on the learned potential PET-MAD-S v1.6.0 (76 atoms): 257 s on 4 vCPUs (AMD EPYC).", "test of whether clusters break a slab's bonds, on the learned potential PET-OMat-S v1.0.0 (76 atoms): 212 s on 4 vCPUs (AMD EPYC).", "r²SCAN+rVV10 points that relax a cluster (first steps chosen on PET-MAD-S v1.6.0, corrected to them), in our DFT code (73 atoms): 409 s on 8 vCPUs (Intel Xeon).", "RPBE relaxation of a clean slab in our DFT code, 2 runs (72 atoms): 111 to 597 s each on 16 vCPUs (Intel Xeon).", "RPBE points that relax a cluster, with the search for lower states (first steps chosen on PET-MAD-S v1.6.0, corrected to them), in our DFT code (73 atoms): 343 s on 16 vCPUs (AMD EPYC).", "PBEsol relaxation of a clean slab in our DFT code, 2 runs (72 atoms): 80 to 734 s each on 16 vCPUs (AMD EPYC, Intel Xeon).", "PBEsol points that relax a cluster, with the search for lower states (first steps chosen on PET-MAD-S v1.6.0, corrected to them), in our DFT code (73 atoms): 785 s on 16 vCPUs (AMD EPYC).", "r²SCAN+rVV10 points that relax a cluster, with the search for lower states, in our DFT code (73 atoms): 51 s on one H100.", "RPBE points that relax a cluster, with the search for lower states, in our DFT code (73 atoms): 27 s on one H100.", "PBEsol points that relax a cluster, with the search for lower states, in our DFT code (73 atoms): 36 s on one H100.", "r²SCAN+rVV10 single point of a clean slab, with the search for lower states, in our DFT code (72 atoms): 975 s on 16 vCPUs (AMD EPYC).", "r²SCAN+rVV10 states of a free atom in our DFT code (1 atoms): 60 s on 8 vCPUs (AMD EPYC).", "r²SCAN+rVV10 relaxation of a bulk metal in our DFT code (2 atoms): 21 s on 8 vCPUs (AMD EPYC).", "RPBE single point of a clean slab, with the search for lower states, in our DFT code (72 atoms): 310 s on 16 vCPUs (AMD EPYC).", "RPBE states of a free atom in our DFT code (1 atoms): 18 s on 8 vCPUs (AMD EPYC).", "RPBE relaxation of a bulk metal in our DFT code (2 atoms): 10 s on 8 vCPUs (AMD EPYC).", "PBEsol single point of a clean slab, with the search for lower states, in our DFT code (72 atoms): 642 s on 16 vCPUs (AMD EPYC).", "PBEsol states of a free atom in our DFT code (1 atoms): 14 s on 8 vCPUs (AMD EPYC).", "PBEsol relaxation of a bulk metal in our DFT code (2 atoms): 10 s on 8 vCPUs (AMD EPYC)."]}